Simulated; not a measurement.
{"material": "P4mm PbTiO₃(100) on I-4m2 KGa₃(110)", "family": "junctions of semiconductors and insulators", "design": {"substrate": "KGa3", "film": "PbTiO3", "fit": 1}, "method": "One abrupt interface between two stoichiometric slabs in vacuum, at 0 K, with the film strained to the substrate. Indices are on the axes of each space group's standard setting. Each crystal was relaxed beforehand in r²SCAN+rVV10 in VASP. The learned potential PET-MAD ranked its faces and endings, and with D3 chose the arrangement, and but for magnetic metals and some other magnets set the film's thinning and inner displacements and each slab's far face, which DFT holds as they are. r²SCAN+rVV10 in our DFT code (PAW, 480 eV, dipole correction) relaxed up to 6 Å on each side of the interface, and the same atoms of each slab alone, for up to three pairs of endings. The values are those of the pair with the highest work of separation less the cost of its two cuts, which is the potential's less what the bare slabs gain in DFT. Band edges are those of the unstrained bulk crystals in HSE06, plus any spin–orbit shift from r²SCAN in VASP, lined up by the atoms' potentials in each slab's middle, and followed to the interface along any field there.", "check_against_measurements": {"summary": "The valence offsets were compared with published measurements on 103 pairs, whatever face was measured, and the conduction offsets on 40, many of them derived from measured gaps. They were 0.91 and 0.93 eV off (root mean square). Half of the valence offsets were within 0.38 eV, but 19 missed by over 1 eV, and the worst by 3.9 eV. Sorted afterwards, those with a face that is said to be made neutral by a partly filled plane, or with a warning of a field, did no better than predicting no change, and those with a gap of over 6 eV were about 1.2 eV off. The work and the dipole are unchecked. About a fifth of the library was added after this comparison: most of its magnets, ordered alloys and semimetals, every crystal of over 24 atoms, and those with Pr, Nd or a noble gas.", "properties": {"valence offset": {"bar": "missed, with a mean error in a change of 0.92 eV, against a bar of 0.35 and 1.76 for predicting no change", "least_change_taken_as_resolved": "0.95 eV"}, "conduction offset": {"bar": "missed, with a mean error in a change of 0.70 eV, against a bar of 0.35 and 1.42 for predicting no change", "least_change_taken_as_resolved": "0.95 eV"}}}, "known_limit": "Our DFT code often warns that a k-mesh, which is shifted off Γ, lacks the crystal's symmetry. For 107 bulk crystals with that warning, the HSE06 gaps were within 0.1 eV of VASP's. Its effect on the slabs is untested.", "warnings": ["Nothing tests how far the two crystals would react in time, or whether this interface could be grown. Other faces, endings or oxygen contents can give very different values."], "caution": "Some of these results are doubtful; see the notes after them.", "substrate": {"formula": "KGa3", "space_group": "I-4m2", "lattice_lengths_A": [6.18, 6.18, 14.661], "face": "(110)", "cells_in_the_ending": 1, "outer_planes_before_relaxing": "K, Ga₂ at 0.8 Å, Ga₂ at 1.3 Å, KGa at 2.2 Å (the cut goes through a plane of K₂, and leaves it partly filled, with K)", "on_the_relaxed_bare_face": "each element's outermost atom lies at a depth of 0.0 Å for K and 1.0 Å for Ga", "hse06_gap_eV": 0.52, "r2scan_rvv10_gap_without_spin_orbit_coupling_eV": 0.38, "spin_orbit_coupling_included": true, "bare_ionisation_energy_eV": 3.04, "bare_electron_affinity_eV": 2.52}, "film": {"formula": "PbTiO3", "space_group": "P4mm", "lattice_lengths_A": [3.895, 3.895, 4.133], "face": "(100)", "cells_in_the_ending": 1, "outer_planes_before_relaxing": "TiO₂, PbO at 1.9 Å", "on_the_relaxed_bare_face": "each element's outermost atom lies at a depth of 0.0 Å for O, 0.3 Å for Ti and 1.9 Å for Pb", "note": "The lattice lengths are the unstrained crystal's, and the bare levels the strained film's.", "hse06_gap_eV": 2.86, "r2scan_rvv10_gap_without_spin_orbit_coupling_eV": 2.0, "spin_orbit_coupling_included": true, "bare_ionisation_energy_eV": 6.24, "bare_electron_affinity_eV": 3.38}, "fit": "4 cells of PbTiO₃(100) on 1 of KGa₃(110), with [001] along [1-11], in 64.1 Å² and 172 atoms; the film is strained by +3.5% and −3.9% in the plane and +0.9% along its normal", "values": {"valence_offset_eV": -2.54, "conduction_offset_eV": -0.21, "work_of_separation_J_per_m2": 0.92, "shortest_distance_across_A": 2.02, "interface_dipole_eV": 0.66, "alignment": "staggered (type II), with the lower conduction edge in PbTiO₃ and the higher valence edge in KGa₃"}, "standard_errors": {"valence_offset_eV": 0.2, "conduction_offset_eV": 0.2, "interface_dipole_eV": 0.2}, "definitions": {"valence_offset_eV": "The film's valence edge less the substrate's.", "conduction_offset_eV": "The film's conduction edge less the substrate's.", "work_of_separation_J_per_m2": "The energy to part the interface into two relaxed slabs, with the film still strained.", "shortest_distance_across_A": "The shortest distance between an atom of the substrate and one of the film.", "interface_dipole_eV": "How far joining raises the film's levels against the substrate's, from where a common vacuum level puts them.", "standard_errors": "Rough allowances for tied endings, a field in a slab, charge in r²SCAN's bands or a semimetal's gap on the k-mesh. They aren't statistical, and leave out the method's own error."}, "search": ["the learned potential PET-MAD, with D3's dispersion, relaxed 64 placings of 2 pairs of endings, and has a work of separation of 0.98 J/m² for this one", "KGa₃ ends, before relaxing and in one cell of its face, in K, Ga₂ at 0.8 Å, Ga₂ at 1.3 Å, KGa at 2.2 Å (the cut goes through a plane of K₂, and leaves it partly filled, with K)", "PbTiO₃ ends, before relaxing and in one cell of its face, in TiO₂, PbO at 1.9 Å"], "other_endings": ["in the same DFT with PbTiO₃ ending in PbO, TiO₂ at 1.9 Å, which ranks 0.29 J/m² behind: valence offset −2.34 eV, conduction offset +0.00 eV, dipole −0.25 eV and work of separation 0.63 J/m², with a bare ionisation energy of 5.12 eV for PbTiO₃ and O–Ga nearest across (its joined cell's furthest atom, of K, moved 1.26 Å; less sure, for states deep in a bare slab's gap and a rearranged joined cell)"], "bonding": "shortest distance across 2.02 Å (O–Ga, the film's atom first); contacts within 1.17 times their covalent radii and 0.7 Å of both atoms' shortest: O–Ga 1.6 per nm² at 2.02 Å, O–K 10.9 per nm² at 2.66–2.90 Å, Ti–Ga 4.7 per nm² at 2.84–3.26 Å, Ti–K 1.6 per nm² at 3.39 Å", "structure": {"cell_A": [[8.534, 0.0, 0.0], [-4.059, 7.507, 0.0], [0.0, 0.0, 60.48]], "symbols": "K Ga Ga Ga Ga K Ga Ga Ga Ga Ga K K Ga Ga Ga Ga K Ga Ga Ga Ga Ga K K Ga Ga Ga Ga K Ga Ga Ga Ga Ga K K Ga Ga Ga Ga K Ga Ga Ga Ga Ga K K Ga Ga Ga Ga K Ga Ga Ga Ga Ga K K Ga Ga Ga Ga K Ga Ga Ga Ga Ga K Pb O Ti O O Pb O Ti O O Pb O Ti O O Pb O Ti O O Pb O Ti O O Pb O Ti O O Pb O Ti O O Pb O Ti O O Pb O Ti O O Pb O Ti O O Pb O Ti O O Pb O Ti O O Pb O Ti O O Pb O Ti O O Pb O Ti O O Pb O Ti O O Pb O Ti O O Pb O Ti O O Pb O Ti O O Pb O Ti O O", "substrate_atoms": 72, "positions_from_the_learned_potential_A": [[-1.43, 3.02, 7.67], [2.2, 0.12, 8.65], [2.16, 7.24, 8.56], [0.03, 6.04, 8.85], [4.37, 1.3, 8.97], [2.42, 3.86, 9.42], [4.4, 7.48, 9.57], [5.41, 2.88, 10.74], [-0.92, 4.57, 10.72], [-0.75, 1.89, 11.06], [5.26, 5.58, 11.02], [1.72, 6.51, 12.02], [2.7, 1.01, 12.05], [4.31, 4.16, 12.81], [0.17, 3.35, 12.83], [6.2, 2.44, 13.26], [-1.73, 5.07, 13.26], [0.0, 0.0, 14.16], [2.24, 3.75, 14.16], [-0.81, 6.62, 15.06], [5.28, 0.89, 15.06], [1.58, 5.7, 15.5], [2.9, 1.8, 15.5], [-0.47, 2.83, 16.34], [4.95, 4.68, 16.34], [2.03, 0.35, 17.19], [2.45, 7.16, 17.19], [-0.09, 6.19, 17.63], [4.57, 1.32, 17.63], [2.24, 3.75, 18.53], [0.0, 0.0, 18.53], [5.49, 2.86, 19.43], [-1.02, 4.64, 19.43], [-0.66, 1.95, 19.87], [5.13, 5.56, 19.87], [1.76, 6.58, 20.71], [2.71, 0.93, 20.71], [4.27, 4.1, 21.56], [0.21, 3.41, 21.56], [6.2, 2.44, 22.0], [-1.73, 5.07, 22.0], [0.0, 0.0, 22.9], [2.24, 3.75, 22.9], [-0.81, 6.62, 23.8], [5.28, 0.89, 23.8], [1.58, 5.7, 24.24], [2.9, 1.8, 24.24], [-0.47, 2.83, 25.08], [4.95, 4.68, 25.08], [2.03, 0.35, 25.93], [2.45, 7.16, 25.93], [-0.09, 6.19, 26.37], [4.57, 1.32, 26.37], [2.24, 3.75, 27.27], [0.0, 0.0, 27.27], [5.45, 2.89, 28.14], [-0.99, 4.64, 28.16], [-0.69, 2.0, 28.58], [5.15, 5.51, 28.6], [1.92, 6.64, 29.46], [2.53, 0.87, 29.57], [4.26, 4.0, 30.29], [0.19, 3.51, 30.28], [6.21, 2.36, 30.67], [-1.81, 5.07, 30.74], [-0.16, 2.04, 33.26], [2.23, 3.72, 31.73], [-1.04, 6.72, 32.54], [5.42, 0.75, 32.44], [1.25, 5.76, 32.84], [3.18, 1.74, 33.02], [4.42, 5.71, 33.24], [3.78, 5.63, 52.81], [-1.96, 3.83, 52.8], [6.18, 3.82, 50.94], [4.41, 3.84, 50.96], [-1.84, 5.7, 50.89], [3.93, 5.66, 48.91], [-1.98, 3.83, 48.92], [6.19, 3.83, 46.98], [4.42, 3.81, 46.98], [-1.88, 5.7, 46.98], [3.96, 5.69, 45.01], [-1.99, 3.83, 45.01], [6.19, 3.83, 43.05], [4.42, 3.81, 43.05], [-1.88, 5.7, 43.05], [3.96, 5.69, 41.08], [-1.99, 3.83, 41.08], [6.19, 3.82, 39.18], [4.42, 3.84, 39.13], [-1.87, 5.7, 39.11], [4.0, 5.72, 37.2], [-2.03, 3.86, 37.21], [6.12, 3.82, 35.42], [4.38, 3.9, 35.23], [-1.93, 5.6, 35.01], [-0.49, 5.63, 52.81], [2.31, 3.83, 52.8], [1.91, 3.82, 50.94], [0.14, 3.84, 50.96], [2.43, 5.7, 50.89], [-0.33, 5.66, 48.91], [2.29, 3.83, 48.92], [1.92, 3.83, 46.98], [0.15, 3.81, 46.98], [2.39, 5.7, 46.98], [-0.3, 5.69, 45.01], [2.28, 3.83, 45.01], [1.92, 3.83, 43.05], [0.15, 3.81, 43.05], [2.39, 5.7, 43.05], [-0.3, 5.69, 41.08], [2.28, 3.83, 41.08], [1.93, 3.82, 39.16], [0.17, 3.84, 39.12], [2.41, 5.7, 39.09], [-0.23, 5.62, 37.18], [2.29, 3.87, 37.12], [1.99, 3.83, 35.26], [0.24, 3.73, 35.28], [2.2, 5.73, 34.85], [3.68, 1.87, 52.81], [6.47, 0.07, 52.8], [6.07, 0.06, 50.94], [4.31, 0.08, 50.96], [6.59, 1.94, 50.89], [3.83, 1.91, 48.91], [6.45, 0.08, 48.92], [6.09, 0.08, 46.98], [4.31, 0.05, 46.98], [6.55, 1.95, 46.98], [3.86, 1.93, 45.01], [6.44, 0.08, 45.01], [6.09, 0.08, 43.05], [4.31, 0.05, 43.05], [6.55, 1.95, 43.05], [3.86, 1.93, 41.08], [6.44, 0.08, 41.08], [6.12, 0.08, 39.13], [4.35, 0.08, 39.05], [6.54, 1.95, 39.1], [3.9, 1.88, 37.21], [6.5, 0.04, 37.1], [5.93, 0.1, 35.19], [4.21, 0.06, 35.48], [6.5, 1.98, 35.14], [-0.59, 1.87, 52.81], [2.2, 0.07, 52.8], [1.81, 0.06, 50.94], [0.04, 0.08, 50.96], [2.32, 1.94, 50.89], [-0.44, 1.91, 48.91], [2.18, 0.08, 48.92], [1.82, 0.08, 46.98], [0.05, 0.05, 46.98], [2.28, 1.95, 46.98], [-0.41, 1.93, 45.01], [2.17, 0.08, 45.01], [1.82, 0.08, 43.05], [0.05, 0.05, 43.05], [2.28, 1.95, 43.05], [-0.41, 1.93, 41.08], [2.17, 0.08, 41.08], [1.81, 0.06, 39.14], [0.05, 0.05, 39.11], [2.3, 1.95, 39.1], [-0.35, 1.82, 36.99], [2.14, 0.1, 37.16], [-2.09, 7.5, 35.23], [0.22, 0.13, 35.09], [2.36, 1.95, 34.86]], "relaxed_positions_A": [[-1.43, 3.02, 7.67], [2.2, 0.12, 8.65], [2.16, 7.24, 8.56], [0.03, 6.04, 8.85], [4.37, 1.3, 8.97], [2.42, 3.86, 9.42], [4.4, 7.48, 9.57], [5.41, 2.88, 10.74], [-0.92, 4.57, 10.72], [-0.75, 1.89, 11.06], [5.26, 5.58, 11.02], [1.72, 6.51, 12.02], [2.7, 1.01, 12.05], [4.31, 4.16, 12.81], [0.17, 3.35, 12.83], [6.2, 2.44, 13.26], [-1.73, 5.07, 13.26], [0.0, 0.0, 14.16], [2.24, 3.75, 14.16], [-0.81, 6.62, 15.06], [5.28, 0.89, 15.06], [1.58, 5.7, 15.5], [2.9, 1.8, 15.5], [-0.47, 2.83, 16.34], [4.95, 4.68, 16.34], [2.03, 0.35, 17.19], [2.45, 7.16, 17.19], [-0.09, 6.19, 17.63], [4.57, 1.32, 17.63], [2.24, 3.75, 18.53], [0.0, 0.0, 18.53], [5.49, 2.86, 19.43], [-1.02, 4.64, 19.43], [-0.66, 1.95, 19.87], [5.13, 5.56, 19.87], [1.76, 6.58, 20.71], [2.71, 0.93, 20.71], [4.27, 4.1, 21.56], [0.21, 3.41, 21.56], [6.2, 2.44, 22.0], [-1.73, 5.07, 22.0], [0.0, 0.0, 22.9], [2.24, 3.75, 22.9], [-0.81, 6.62, 23.8], [5.28, 0.89, 23.8], [1.58, 5.7, 24.24], [2.9, 1.8, 24.24], [-0.47, 2.83, 25.08], [4.95, 4.68, 25.08], [2.03, 0.35, 25.93], [2.45, 7.16, 25.93], [-0.09, 6.19, 26.37], [4.57, 1.32, 26.37], [2.24, 3.75, 27.27], [0.0, 0.0, 27.27], [5.48, 2.88, 28.13], [-1.02, 4.65, 28.15], [-0.67, 1.99, 28.57], [5.15, 5.54, 28.6], [1.95, 6.66, 29.43], [2.55, 0.86, 29.56], [4.26, 4.03, 30.29], [0.2, 3.47, 30.29], [6.19, 2.38, 30.68], [-1.76, 5.07, 30.76], [-0.16, 2.01, 33.27], [2.25, 3.68, 31.7], [-1.09, 6.78, 32.53], [5.43, 0.68, 32.45], [1.11, 5.68, 32.65], [3.25, 1.79, 33.05], [4.37, 5.75, 33.24], [3.78, 5.63, 52.82], [-1.96, 3.83, 52.81], [6.18, 3.82, 50.96], [4.41, 3.84, 50.97], [-1.84, 5.7, 50.91], [3.93, 5.67, 48.93], [-1.98, 3.84, 48.94], [6.19, 3.83, 46.99], [4.42, 3.81, 46.99], [-1.88, 5.7, 46.99], [3.96, 5.69, 45.03], [-1.99, 3.83, 45.03], [6.19, 3.83, 43.06], [4.42, 3.81, 43.06], [-1.88, 5.7, 43.06], [3.96, 5.69, 41.1], [-1.99, 3.83, 41.1], [6.18, 3.82, 39.19], [4.41, 3.83, 39.16], [-1.88, 5.71, 39.13], [3.97, 5.73, 37.14], [-2.06, 3.84, 37.22], [6.1, 3.8, 35.43], [4.36, 3.88, 35.24], [-1.95, 5.6, 35.1], [-0.49, 5.63, 52.82], [2.31, 3.83, 52.81], [1.91, 3.82, 50.96], [0.14, 3.84, 50.97], [2.43, 5.7, 50.91], [-0.33, 5.67, 48.93], [2.28, 3.84, 48.94], [1.92, 3.83, 46.99], [0.15, 3.81, 46.99], [2.39, 5.7, 46.99], [-0.3, 5.69, 45.03], [2.27, 3.83, 45.03], [1.92, 3.83, 43.06], [0.15, 3.81, 43.06], [2.39, 5.7, 43.06], [-0.3, 5.69, 41.1], [2.27, 3.83, 41.1], [1.93, 3.82, 39.17], [0.17, 3.84, 39.15], [2.4, 5.7, 39.11], [-0.23, 5.62, 37.13], [2.28, 3.84, 37.14], [2.01, 3.83, 35.29], [0.26, 3.75, 35.29], [2.28, 5.74, 35.02], [3.67, 1.87, 52.82], [6.47, 0.08, 52.81], [6.07, 0.07, 50.96], [4.3, 0.09, 50.97], [6.59, 1.95, 50.91], [3.83, 1.91, 48.93], [6.45, 0.08, 48.94], [6.08, 0.08, 46.99], [4.31, 0.05, 46.99], [6.55, 1.95, 46.99], [3.86, 1.94, 45.03], [6.44, 0.08, 45.03], [6.08, 0.08, 43.06], [4.31, 0.05, 43.06], [6.55, 1.95, 43.06], [3.86, 1.94, 41.1], [6.44, 0.08, 41.1], [6.12, 0.08, 39.13], [4.34, 0.08, 39.08], [6.55, 1.95, 39.14], [3.91, 1.88, 37.24], [6.48, 0.09, 37.14], [5.92, 0.09, 35.18], [4.2, 0.03, 35.48], [6.52, 1.98, 35.17], [-0.59, 1.87, 52.82], [2.2, 0.08, 52.81], [1.8, 0.07, 50.96], [0.04, 0.09, 50.97], [2.32, 1.95, 50.91], [-0.44, 1.91, 48.93], [2.18, 0.08, 48.94], [1.82, 0.08, 46.99], [0.05, 0.05, 46.99], [2.28, 1.95, 46.99], [-0.41, 1.94, 45.03], [2.17, 0.08, 45.03], [1.82, 0.08, 43.06], [0.05, 0.05, 43.06], [2.28, 1.95, 43.06], [-0.41, 1.94, 41.1], [2.17, 0.08, 41.1], [1.81, 0.06, 39.15], [0.04, 0.06, 39.14], [2.3, 1.95, 39.13], [-0.37, 1.84, 37.02], [2.14, 0.12, 37.17], [-2.1, 7.51, 35.26], [0.21, 0.12, 35.13], [2.37, 1.94, 34.86]], "largest_force_eV_per_A": 0.052}, "notes_on_the_results": {"warnings": ["Alone, the slab of KGa₃ has states deep in its gap, as a face that isn't fully reconstructed does. Its bare levels, the dipole and the work may therefore be far from a real surface's, and so may the line-up where the crystals hardly bond.", "In the slab of PbTiO₃, the elements' potentials have shifted from the bulk's by amounts that differ by 0.26 eV, and their mean places its edges.", "In r²SCAN's narrower gaps the two crystals' bands overlap, so charge that passes between them may make the offsets too small.", "The joined cell has rearranged, moving an atom of K in KGa₃ by 2.6 Å, and another search could end elsewhere."]}, "run_times": ["structure search with the learned potential PET-MAD and D3 (172 atoms): 542 s on 16 vCPUs (AMD EPYC).", "r²SCAN+rVV10 potentials and edges of a bulk crystal in our DFT code, 2 runs (5 to 12 atoms): 4 to 23 s each on 16 vCPUs (AMD EPYC, Intel Xeon).", "HSE06 band edges of a bulk crystal in our DFT code, 2 runs (5 to 12 atoms): 10 to 25 s each on 16 vCPUs (AMD EPYC, Intel Xeon).", "r²SCAN+rVV10 relaxation of a slab in our DFT code, 5 runs (72 to 172 atoms): 59 to 442 s each on 16 vCPUs (AMD EPYC, Intel Xeon).", "r²SCAN+rVV10 single point of a slab in our DFT code, 2 runs (172 atoms): 229 to 277 s each on 60 vCPUs (AMD EPYC).", "r²SCAN+rVV10 single point of a slab in our DFT code, 3 runs (72 to 100 atoms): 84 to 139 s each on 16 vCPUs (AMD EPYC, Intel Xeon)."]}